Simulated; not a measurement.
{"property": "migration barrier, by several methods", "host": "AlN", "host_structure": "wurtzite", "defect": "vacancy of N", "charge": 3, "unpaired_electrons": 0, "definition": "One hop of an atom of N into the fully charged vacancy, over the shortest distance between two sites of that element (in r²SCAN's perfect crystal, 3.07 Å), counted from the lower of its two ends. It had one elastic band, and no other path or form was sought, so it needn't be the barrier to long-range diffusion. That charge needn't be the stable one. This hop runs at 36° to the c axis, which lies along z.", "in_every_method": "The structures are r²SCAN's, in fixed supercells on the host's r²SCAN lattice, and the other methods' values are at those. A method shares the doubts of those that it builds on. There is no zero-point, thermal or spin–orbit term, and the two functionals have no added dispersion term. The supercells have no spin polarisation. A charged cell has a uniform background, and no correction, which would nearly cancel in a barrier.", "check_against_measurements": "The measured barriers were in cubic halides, LiH, MgO and SrTiO₃, and all but one were under 1 eV, so they say little of other oxides, nitrides or higher charges, whose errors may be several times as large.", "methods": [{"method": "r²SCAN", "program": "dft", "how": "Plane-wave PAW DFT at 520 eV, in 300 sites. The structures were relaxed with Γ alone, and the value is from single points with one mean-value k-point.", "known_error": "It missed 18 measured barriers of vacancies in simple salts and oxides by 0.10 eV on average (at worst 0.34 too low).", "barrier_eV": 3.07, "energies_of_the_band's_images_as_relaxed_eV": [0.0, 1.02, 1.71, 3.05, 1.89, 0.49, 0.0]}, {"method": "HSE06", "program": "dft", "how": "r²SCAN's value, plus the change from r²SCAN to HSE06 in self-consistent single points, in 96 sites at 520 eV with 2×2×2 k-points.", "known_error": "It missed 18 measured barriers of vacancies in simple salts and oxides by 0.12 eV on average (at worst 0.38 too low).", "barrier_eV": 3.05}, {"method": "RPA+ on r²SCAN's orbitals", "program": "dft", "how": "r²SCAN's value, plus the change from r²SCAN to exact exchange with random-phase correlation and a local short-range correction, evaluated once on r²SCAN's orbitals. That is for the whole cell of 96 sites at 500 eV, without the cores' correlation, at the one k-point (½, ½, 0).", "known_error": "It missed 18 measured barriers of vacancies in simple salts and oxides by 0.09 eV on average (at worst 0.33 too low). Another k-point moved its change by up to 0.24 eV in a test with a small gap, and by 0.03 or less in four others.", "barrier_eV": 3.02, "each_run_with_its_scf": ["6.9 minutes on 32 vCPUs, with 15 GiB", "6.9 minutes on 32 vCPUs, with 15 GiB"]}, {"method": "RPA+ on HSE06's orbitals", "program": "dft", "how": "HSE06's value, plus the change from HSE06 to exact exchange with random-phase correlation and a local short-range correction, evaluated once on HSE06's orbitals. That is for the whole cell of 96 sites at 500 eV, without the cores' correlation, at the one k-point (½, ½, 0).", "known_error": "It missed 18 measured barriers of vacancies in simple salts and oxides by 0.09 eV on average (at worst 0.34 too low). Other k-points moved its change by up to 0.05 eV in five hops in Si and Ge.", "barrier_eV": 3.03, "each_run_with_its_scf": ["9.2 minutes on 32 vCPUs, with 21 GiB", "8.9 minutes on 32 vCPUs, with 21 GiB"]}, {"method": "CCSD(T) embedded in RPA+", "program": "dft", "how": "The value in RPA+ on HSE06's orbitals, plus the change when coupled cluster with singles, doubles and perturbative triples replaces it for 24 electrons on and around 3 N and 5 Al, in the same cell and at the same k-point. It keeps about 8 to 11 virtual natural orbitals for each occupied one, with an MP2 correction for more. The rest of the crystal stays in RPA+.", "known_error": "It missed 18 measured barriers of vacancies in simple salts and oxides by 0.09 eV on average (at worst 0.34 too low). A larger region or more virtual orbitals moved it by up to 0.03 eV in five simple closed-shell hops.", "barrier_eV": 3.04, "each_run_with_its_scf_and_rpa": ["17.5 minutes on 32 vCPUs, with 26 GiB", "17.5 minutes on 32 vCPUs, with 26 GiB"]}], "warnings_in_those_runs": {"correlation_precision": "With these settings, the correlated method runs partly below double precision."}, "structures": {"about": "r²SCAN's places in the smaller cell, in Å, of the atoms near the change, at the minimum and then at the saddle, where like atoms are paired by nearness. A star marks CCSD(T)'s region.", "unit_cell_ang": [[3.107, 0.0, 0.0], [-1.553, 2.69, 0.0], [0.0, 0.0, 4.978]], "supercell_ang": [[0.0, 0.0, 9.957], [0.0, 10.762, 0.0], [-9.32, 5.381, 0.0]], "atoms": ["N* 0.00 0.00 0.00 → 0.77 -0.47 1.65", "Al* 1.57 -0.91 -0.05 → 1.81 -1.05 0.39", "Al* -0.31 0.18 3.25 → -0.18 0.10 3.09", "Al* 0.02 1.79 0.59 → 0.09 1.93 0.82", "Al* -1.54 -0.91 0.59 → -1.61 -1.04 0.83", "Al* -0.06 0.03 -1.92 → 0.02 -0.01 -2.51", "N* -1.54 -0.91 2.50 → -1.69 -0.92 2.66", "N* 0.02 1.79 2.50 → -0.05 1.92 2.66", "Al 1.57 -3.09 3.25 → 1.51 -2.92 3.11", "N 1.57 -0.91 -2.35 → 1.60 -0.93 -2.49", "Al 3.46 0.18 3.25 → 3.30 0.15 3.12", "N 1.57 -2.73 0.00 → 1.63 -2.79 -0.06", "N 3.15 0.00 0.00 → 3.22 -0.01 -0.06", "N -1.55 -0.92 -2.47 → -1.54 -0.93 -2.51", "N 0.02 1.80 -2.47 → 0.03 1.80 -2.51", "N -1.53 2.68 0.02 → -1.46 2.61 0.05", "N -3.08 -0.01 0.02 → -2.99 -0.04 0.05", "N 1.57 2.67 0.02 → 1.58 2.64 0.03", "N -1.53 -2.70 0.02 → -1.50 -2.69 0.03"]}, "run_times": ["r²SCAN relaxation of the crystal, in the DFT code (4 atoms): 8 s on 16 vCPUs (AMD EPYC).", "r²SCAN relaxation, in the DFT code, 4 runs (95 to 299 atoms): 16 to 37 s each on 16 vCPUs (AMD EPYC).", "r²SCAN elastic band, in the DFT code, 2 runs (95 to 299 atoms): 29 to 104 s each on 32 vCPUs (AMD EPYC).", "r²SCAN single point, in the DFT code, 4 runs (95 to 299 atoms): 16 to 32 s each on 16 vCPUs (AMD EPYC).", "HSE06 single point, in the DFT code, 2 runs (95 atoms): 52 to 54 s each on 16 vCPUs (AMD EPYC).", "RPA+ single point on r²SCAN's orbitals, in the DFT code, 2 runs (95 atoms): 414 s each on 32 vCPUs (AMD EPYC).", "RPA+ single point on HSE06's orbitals, in the DFT code, 2 runs (95 atoms): 536 to 550 s each on 32 vCPUs (AMD EPYC).", "CCSD(T) within RPA+ single point on HSE06's orbitals, in the DFT code, 2 runs (95 atoms): 1,052 to 1,053 s each on 32 vCPUs (AMD EPYC)."]}